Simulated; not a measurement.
{"material": "Fddd TiGe₂(111) on 6H SiC(10-10)", "family": "metals on semiconductors and insulators", "design": {"substrate": "SiC 6H", "film": "TiGe2", "fit": 1}, "method": "One abrupt interface between two stoichiometric slabs in vacuum, at 0 K, with the film strained to the substrate. Indices are on the axes of each space group's standard setting. Each crystal was relaxed beforehand in r²SCAN+rVV10 in VASP. The learned potential PET-MAD ranked its faces and endings, and with D3 chose the arrangement, and but for magnetic metals and some other magnets set the film's thinning and inner displacements and each slab's far face, which DFT holds as they are. r²SCAN+rVV10 in our DFT code (PAW, 480 eV, dipole correction) relaxed up to 6 Å on each side of the interface, and the same atoms of each slab alone, for up to three pairs of endings. The values are those of the pair with the highest work of separation less the cost of its two cuts, which is the potential's less what the bare slabs gain in DFT. Band edges are those of the unstrained bulk crystals in HSE06, plus any spin–orbit shift from r²SCAN in VASP, lined up by the atoms' potentials in each slab's middle, and followed to the interface along any field there.", "check_against_measurements": {"summary": "The barriers were compared with published measurements on 249 pairs, whatever face was measured and with a pair's two barriers related by its measured gap, and were 0.45 eV off for electrons and 0.53 for holes (root mean square), with the largest misses on wide gaps. Their differences between two substrates under one metal beat predicting none, though for electrons only narrowly without the gaps of over 5 eV, but those between two metals on one substrate didn't: they were 0.44 eV off against 0.38, though 70% of those measured at 0.2 eV or more had the right sign. The works were compared with those of 62 pairs, mostly from liquid drops on ceramics or glass and then raised by 28% (the median by which the solid metals' calculated surface energies exceed their liquids' measured surface tensions), and were 0.76 J/m² too high on average, most of all on nitrides, SiC and diamond, and their differences were worse than predicting none (1.04 against 0.54 J/m²). The dipole is unchecked. Where two metals' barriers were calculated to differ by 0.65 eV or more, the measured difference was typically a third of that, so a ranking of metals is the calculation's, and may not hold in real contacts. The 25 electron barriers that were calculated at 0.6 eV or less, with 1.5 eV or more for holes, were 0.5 eV too low on average. About a fifth of the library was added after this comparison: most of its magnets, ordered alloys and semimetals, every crystal of over 24 atoms, and those with Pr, Nd or a noble gas. Eleven electron barriers with those metals, seven of them Cr's, were then 0.77 eV off, or 0.43 without Cr on BN, which was 2.2 eV too low. Three more were stopped unfinished.", "properties": {"electron barrier": {"bar": "missed, with an error in a change of substrate of 0.63 eV, against a bar of 0.40 and 1.31 for predicting no change", "least_change_taken_as_resolved": "0.65 eV"}, "hole barrier": {"bar": "missed, with an error in a change of substrate of 0.80 eV, against a bar of 0.40 and 1.71 for predicting no change", "least_change_taken_as_resolved": "0.8 eV"}}, "failed": {"a barrier's change between two metals on one substrate": "an error of 0.44 eV, against a bar of 0.40 and 0.38 for predicting no change", "work of separation": "an error in a change of 1.04 J/m², against a bar of 0.45 and 0.54 for predicting no change"}}, "known_limit": "Against measurements of liquid metals on crystals with a gap, this method's works of separation did worse than predicting no change. They are those of ideal, clean faces, and can be many times the measured ones, above all on diamond, SiC and nitrides.", "warnings": ["Nothing tests how far the two crystals would react in time, or whether this interface could be grown. Other faces, endings or oxygen contents can give very different values."], "caution": "Some of these results are doubtful; see the notes after them.", "substrate": {"formula": "SiC", "space_group": "P6_3mc (6H)", "lattice_lengths_A": [3.074, 3.074, 15.086], "face": "(10-10)", "cells_in_the_ending": 1, "outer_planes_before_relaxing": "SiC, Si₂C₂ at 0.9 Å, Si₂C₂ at 1.8 Å, Si₂C₂ at 2.7 Å (the cut goes through a plane of Si₂C₂, and leaves it partly filled, with SiC)", "on_the_relaxed_bare_face": "each element's outermost atom lies at a depth of 0.0 Å for C and 0.0 Å for Si", "hse06_gap_eV": 2.91, "r2scan_rvv10_gap_without_spin_orbit_coupling_eV": 2.36, "spin_orbit_coupling_included": false, "bare_ionisation_energy_eV": 6.38, "bare_electron_affinity_eV": 3.47}, "film": {"formula": "TiGe2", "space_group": "Fddd", "lattice_lengths_A": [5.016, 8.589, 8.74], "face": "(111)", "cells_in_the_ending": 1, "outer_planes_before_relaxing": "Ge, Ge at 1.0 Å, Ti at 1.3 Å, Ti at 2.3 Å", "on_the_relaxed_bare_face": "each element's outermost atom lies at a depth of 0.0 Å for Ge and 1.1 Å for Ti", "note": "The lattice lengths are the unstrained crystal's, and the bare levels the strained film's.", "bare_work_function_eV": 4.42}, "fit": "4 cells of TiGe₂(111) on 2 of SiC(10-10), with [01-1] along [1-210], in 92.8 Å² and 240 atoms; the film is strained by +0.4% and −4.8% in the plane and +1.7% along its normal", "values": {"electron_barrier_eV": 1.28, "hole_barrier_eV": 1.64, "shortest_distance_across_A": 1.98}, "standard_errors": {}, "definitions": {"electron_barrier_eV": "The substrate's conduction edge less the Fermi level.", "hole_barrier_eV": "The Fermi level less the substrate's valence edge.", "shortest_distance_across_A": "The shortest distance between an atom of the substrate and one of the film."}, "search": ["the learned potential PET-MAD, with D3's dispersion, relaxed 48 placings of 3 pairs of endings, and has a work of separation of 3.00 J/m² for this one", "SiC ends, before relaxing and in one cell of its face, in SiC, Si₂C₂ at 0.9 Å, Si₂C₂ at 1.8 Å, Si₂C₂ at 2.7 Å (the cut goes through a plane of Si₂C₂, and leaves it partly filled, with SiC)", "TiGe₂ ends, before relaxing and in one cell of its face, in Ge, Ge at 1.0 Å, Ti at 1.3 Å, Ti at 2.3 Å"], "bonding": "shortest distance across 1.98 Å (Ge–C, the film's atom first); contacts within 1.17 times their covalent radii and 0.7 Å of both atoms' shortest: Ge–C 5.4 per nm² at 1.98–2.06 Å, Ti–C 1.1 per nm² at 2.39 Å, Ge–Si 5.4 per nm² at 2.42–2.55 Å, Ti–Si 3.2 per nm² at 2.78–2.96 Å", "structure": {"cell_A": [[6.149, 0.0, 0.0], [0.0, 15.086, 0.0], [0.0, 0.0, 44.8]], "symbols": "Si C Si Si C C Si Si C C Si Si C C Si Si C C Si Si C C Si Si C C Si Si C C Si Si C C Si Si C C Si Si C C Si Si C C Si Si C C Si Si C C Si Si C C Si Si C C Si Si C C Si Si C C Si Si C C Si Si C C Si Si C C Si C Si C Si Si C C Si Si C C Si Si C C Si Si C C Si Si C C Si Si C C Si Si C C Si Si C C Si Si C C Si Si C C Si Si C C Si Si C C Si Si C C Si Si C C Si Si C C Si Si C C Si Si C C Si Si C C Si Si C C Si Si C C Si C Ge Ge Ti Ti Ge Ge Ge Ge Ti Ti Ge Ge Ge Ge Ti Ti Ge Ge Ge Ge Ti Ti Ge Ge Ge Ge Ti Ti Ge Ge Ge Ge Ti Ti Ge Ge Ge Ge Ti Ti Ge Ge Ge Ge Ti Ti Ge Ge Ge Ge Ti Ti Ge Ge Ge Ge Ti Ti Ge Ge Ge Ge Ti Ti Ge Ge Ge Ge Ti Ti Ge Ge", "substrate_atoms": 168, "positions_from_the_learned_potential_A": [[1.54, 0.1, 7.31], [1.54, 1.81, 7.24], [3.07, 12.49, 7.99], [3.07, 2.55, 7.88], [3.07, 14.34, 7.89], [3.07, 4.35, 8.12], [1.54, 5.1, 8.73], [1.53, 10.03, 9.0], [1.53, 6.9, 8.98], [1.54, 11.89, 8.86], [0.0, 0.03, 9.78], [6.15, 7.5, 9.7], [6.15, 9.42, 9.78], [0.0, 1.88, 9.77], [1.54, 12.57, 10.66], [1.54, 2.53, 10.62], [1.54, 14.43, 10.62], [1.54, 4.4, 10.65], [6.15, 5.03, 11.51], [6.15, 10.05, 11.57], [6.15, 6.92, 11.55], [6.15, 11.93, 11.52], [1.54, 0.02, 12.42], [1.54, 7.52, 12.41], [1.54, 9.43, 12.42], [1.54, 1.89, 12.42], [3.07, 12.57, 13.3], [3.07, 2.52, 13.3], [3.07, 14.46, 13.3], [3.07, 4.41, 13.3], [1.54, 5.03, 14.19], [1.54, 10.06, 14.19], [1.54, 6.92, 14.19], [1.54, 11.95, 14.19], [0.0, 0.0, 15.08], [0.0, 7.55, 15.08], [0.0, 9.44, 15.08], [0.0, 1.9, 15.08], [1.54, 12.57, 15.97], [1.54, 2.52, 15.97], [1.54, 14.46, 15.97], [1.54, 4.41, 15.97], [0.0, 5.03, 16.85], [0.0, 10.06, 16.85], [0.0, 6.92, 16.85], [0.0, 11.95, 16.85], [1.54, 0.0, 17.74], [1.54, 7.55, 17.74], [1.54, 9.44, 17.74], [1.54, 1.9, 17.74], [3.07, 12.57, 18.63], [3.07, 2.52, 18.63], [3.07, 14.46, 18.63], [3.07, 4.41, 18.63], [1.54, 5.03, 19.52], [1.54, 10.06, 19.52], [1.54, 6.92, 19.52], [1.54, 11.95, 19.52], [0.0, 15.08, 20.43], [0.01, 7.55, 20.36], [0.0, 9.44, 20.38], [6.15, 1.88, 20.42], [1.54, 12.57, 21.29], [1.53, 2.5, 21.31], [1.54, 14.46, 21.34], [1.52, 4.38, 21.28], [6.15, 5.03, 22.15], [0.01, 10.07, 22.15], [0.01, 6.91, 22.1], [0.02, 11.95, 22.18], [1.55, 15.06, 23.15], [1.54, 7.54, 22.97], [1.54, 9.42, 23.04], [1.54, 1.87, 23.12], [3.04, 12.5, 24.0], [3.07, 2.53, 24.0], [3.07, 14.4, 24.03], [3.03, 4.4, 23.9], [1.51, 4.99, 24.91], [1.53, 10.03, 24.84], [1.54, 6.86, 24.73], [1.55, 11.88, 24.94], [6.12, 7.49, 25.47], [6.12, 9.33, 25.67], [4.61, 0.1, 7.31], [4.61, 1.81, 7.24], [6.15, 12.49, 7.99], [0.0, 2.55, 7.88], [0.0, 14.34, 7.89], [6.15, 4.35, 8.12], [4.61, 5.1, 8.73], [4.61, 10.03, 9.0], [4.61, 6.9, 8.98], [4.61, 11.89, 8.86], [3.08, 0.03, 9.78], [3.07, 7.5, 9.7], [3.07, 9.42, 9.78], [3.08, 1.88, 9.77], [4.61, 12.57, 10.66], [4.61, 2.53, 10.62], [4.61, 14.43, 10.62], [4.61, 4.4, 10.65], [3.07, 5.03, 11.51], [3.07, 10.05, 11.57], [3.07, 6.92, 11.55], [3.07, 11.93, 11.52], [4.61, 0.02, 12.42], [4.61, 7.52, 12.41], [4.61, 9.43, 12.42], [4.61, 1.89, 12.42], [6.15, 12.57, 13.3], [6.15, 2.52, 13.3], [6.15, 14.46, 13.3], [6.15, 4.41, 13.3], [4.61, 5.03, 14.19], [4.61, 10.06, 14.19], [4.61, 6.92, 14.19], [4.61, 11.95, 14.19], [3.07, 0.0, 15.08], [3.07, 7.55, 15.08], [3.07, 9.44, 15.08], [3.07, 1.9, 15.08], [4.61, 12.57, 15.97], [4.61, 2.52, 15.97], [4.61, 14.46, 15.97], [4.61, 4.41, 15.97], [3.07, 5.03, 16.85], [3.07, 10.06, 16.85], [3.07, 6.92, 16.85], [3.07, 11.95, 16.85], [4.61, 0.0, 17.74], [4.61, 7.55, 17.74], [4.61, 9.44, 17.74], [4.61, 1.9, 17.74], [6.15, 12.57, 18.63], [6.15, 2.52, 18.63], [6.15, 14.46, 18.63], [6.15, 4.41, 18.63], [4.61, 5.03, 19.52], [4.61, 10.06, 19.52], [4.61, 6.92, 19.52], [4.61, 11.95, 19.52], [3.08, 15.08, 20.43], [3.07, 7.56, 20.36], [3.07, 9.44, 20.39], [3.07, 1.89, 20.42], [4.61, 12.57, 21.31], [4.61, 2.5, 21.32], [4.62, 14.46, 21.36], [4.61, 4.39, 21.29], [3.05, 5.03, 22.14], [3.07, 10.07, 22.16], [3.06, 6.91, 22.09], [3.07, 11.94, 22.18], [4.62, 15.05, 23.18], [4.61, 7.58, 22.88], [4.62, 9.45, 23.0], [4.6, 1.86, 23.13], [0.06, 12.51, 23.99], [6.14, 2.54, 23.96], [0.03, 14.4, 24.05], [6.13, 4.41, 23.95], [4.57, 5.1, 24.67], [4.62, 10.03, 24.8], [4.62, 6.94, 24.56], [4.63, 11.88, 24.76], [3.11, 7.48, 25.51], [3.11, 9.33, 25.63], [2.82, 11.05, 37.56], [0.31, 11.24, 36.91], [1.41, 8.96, 36.44], [4.59, 9.76, 35.59], [2.48, 11.2, 35.07], [2.59, 8.24, 34.26], [0.46, 9.68, 33.88], [3.62, 10.5, 32.87], [1.52, 11.95, 32.56], [1.58, 9.04, 31.69], [5.71, 10.54, 31.16], [2.55, 11.38, 30.31], [3.54, 9.07, 29.96], [0.34, 9.92, 27.62], [1.68, 7.57, 28.73], [1.59, 12.41, 27.24], [2.77, 10.05, 27.48], [4.71, 12.58, 26.61], [5.89, 7.28, 37.56], [3.38, 7.47, 36.91], [4.49, 5.19, 36.44], [1.52, 5.98, 35.59], [5.56, 7.43, 35.07], [5.67, 4.47, 34.26], [3.53, 5.91, 33.88], [0.54, 6.72, 32.87], [4.59, 8.18, 32.56], [4.67, 5.28, 31.6], [2.56, 6.72, 31.31], [5.79, 7.79, 30.25], [0.57, 5.29, 29.95], [3.84, 6.13, 29.2], [4.67, 3.66, 28.54], [4.57, 8.24, 27.69], [6.03, 6.03, 27.43], [3.5, 5.34, 26.82], [2.82, 3.51, 37.56], [0.31, 3.7, 36.91], [1.41, 1.42, 36.44], [4.59, 2.21, 35.59], [2.48, 3.66, 35.07], [2.59, 0.7, 34.26], [0.46, 2.14, 33.88], [3.62, 2.95, 32.87], [1.52, 4.41, 32.56], [1.56, 1.5, 31.64], [5.66, 2.97, 31.27], [2.62, 3.77, 30.23], [3.49, 1.45, 29.87], [0.53, 2.18, 29.12], [1.58, 0.02, 28.39], [1.5, 4.17, 27.72], [3.03, 2.27, 26.48], [0.05, 2.36, 26.37], [5.89, 14.83, 37.56], [3.38, 15.02, 36.91], [4.49, 12.73, 36.44], [1.52, 13.53, 35.59], [5.56, 14.97, 35.07], [5.67, 12.01, 34.26], [3.53, 13.45, 33.88], [0.54, 14.27, 32.87], [4.59, 0.63, 32.56], [4.62, 12.82, 31.59], [2.56, 14.29, 31.23], [5.68, 15.05, 30.24], [0.48, 12.8, 29.66], [3.6, 13.61, 28.95], [4.62, 11.29, 28.79], [4.7, 0.7, 27.8], [0.12, 14.63, 26.06], [3.04, 14.63, 26.04]], "relaxed_positions_A": [[1.54, 0.1, 7.31], [1.54, 1.81, 7.24], [3.07, 12.49, 7.99], [3.07, 2.55, 7.88], [3.07, 14.34, 7.89], [3.07, 4.35, 8.12], [1.54, 5.1, 8.73], [1.53, 10.03, 9.0], [1.53, 6.9, 8.98], [1.54, 11.89, 8.86], [0.0, 0.03, 9.78], [6.15, 7.5, 9.7], [6.15, 9.42, 9.78], [0.0, 1.88, 9.77], [1.54, 12.57, 10.66], [1.54, 2.53, 10.62], [1.54, 14.43, 10.62], [1.54, 4.4, 10.65], [6.15, 5.03, 11.51], [6.15, 10.05, 11.57], [6.15, 6.92, 11.55], [6.15, 11.93, 11.52], [1.54, 0.02, 12.42], [1.54, 7.52, 12.41], [1.54, 9.43, 12.42], [1.54, 1.89, 12.42], [3.07, 12.57, 13.3], [3.07, 2.52, 13.3], [3.07, 14.46, 13.3], [3.07, 4.41, 13.3], [1.54, 5.03, 14.19], [1.54, 10.06, 14.19], [1.54, 6.92, 14.19], [1.54, 11.95, 14.19], [0.0, 0.0, 15.08], [0.0, 7.55, 15.08], [0.0, 9.44, 15.08], [0.0, 1.9, 15.08], [1.54, 12.57, 15.97], [1.54, 2.52, 15.97], [1.54, 14.46, 15.97], [1.54, 4.41, 15.97], [0.0, 5.03, 16.85], [0.0, 10.06, 16.85], [0.0, 6.92, 16.85], [0.0, 11.95, 16.85], [1.54, 0.0, 17.74], [1.54, 7.55, 17.74], [1.54, 9.44, 17.74], [1.54, 1.9, 17.74], [3.07, 12.57, 18.63], [3.07, 2.52, 18.63], [3.07, 14.46, 18.63], [3.07, 4.41, 18.63], [1.54, 5.03, 19.52], [1.54, 10.06, 19.52], [1.54, 6.92, 19.52], [1.54, 11.95, 19.52], [0.0, 15.08, 20.43], [0.01, 7.55, 20.37], [0.0, 9.44, 20.39], [6.15, 1.89, 20.42], [1.54, 12.57, 21.3], [1.54, 2.5, 21.32], [1.54, 14.46, 21.33], [1.52, 4.39, 21.28], [6.15, 5.03, 22.17], [0.01, 10.07, 22.16], [0.01, 6.91, 22.11], [0.02, 11.95, 22.19], [1.55, 15.06, 23.15], [1.54, 7.54, 23.0], [1.54, 9.43, 23.04], [1.54, 1.87, 23.13], [3.05, 12.51, 24.0], [3.08, 2.53, 24.0], [3.07, 14.4, 24.03], [3.03, 4.4, 23.91], [1.52, 4.98, 24.93], [1.53, 10.04, 24.83], [1.53, 6.87, 24.76], [1.55, 11.89, 24.96], [6.11, 7.5, 25.51], [6.14, 9.34, 25.66], [4.61, 0.1, 7.31], [4.61, 1.81, 7.24], [6.15, 12.49, 7.99], [0.0, 2.55, 7.88], [0.0, 14.34, 7.89], [6.15, 4.35, 8.12], [4.61, 5.1, 8.73], [4.61, 10.03, 9.0], [4.61, 6.9, 8.98], [4.61, 11.89, 8.86], [3.08, 0.03, 9.78], [3.07, 7.5, 9.7], [3.07, 9.42, 9.78], [3.08, 1.88, 9.77], [4.61, 12.57, 10.66], [4.61, 2.53, 10.62], [4.61, 14.43, 10.62], [4.61, 4.4, 10.65], [3.07, 5.03, 11.51], [3.07, 10.05, 11.57], [3.07, 6.92, 11.55], [3.07, 11.93, 11.52], [4.61, 0.02, 12.42], [4.61, 7.52, 12.41], [4.61, 9.43, 12.42], [4.61, 1.89, 12.42], [6.15, 12.57, 13.3], [6.15, 2.52, 13.3], [6.15, 14.46, 13.3], [6.15, 4.41, 13.3], [4.61, 5.03, 14.19], [4.61, 10.06, 14.19], [4.61, 6.92, 14.19], [4.61, 11.95, 14.19], [3.07, 0.0, 15.08], [3.07, 7.55, 15.08], [3.07, 9.44, 15.08], [3.07, 1.9, 15.08], [4.61, 12.57, 15.97], [4.61, 2.52, 15.97], [4.61, 14.46, 15.97], [4.61, 4.41, 15.97], [3.07, 5.03, 16.85], [3.07, 10.06, 16.85], [3.07, 6.92, 16.85], [3.07, 11.95, 16.85], [4.61, 0.0, 17.74], [4.61, 7.55, 17.74], [4.61, 9.44, 17.74], [4.61, 1.9, 17.74], [6.15, 12.57, 18.63], [6.15, 2.52, 18.63], [6.15, 14.46, 18.63], [6.15, 4.41, 18.63], [4.61, 5.03, 19.52], [4.61, 10.06, 19.52], [4.61, 6.92, 19.52], [4.61, 11.95, 19.52], [3.08, 15.08, 20.43], [3.07, 7.55, 20.37], [3.07, 9.44, 20.39], [3.07, 1.89, 20.42], [4.62, 12.57, 21.32], [4.61, 2.5, 21.32], [4.62, 14.45, 21.35], [4.61, 4.39, 21.3], [3.05, 5.02, 22.15], [3.07, 10.07, 22.16], [3.06, 6.91, 22.11], [3.07, 11.94, 22.19], [4.62, 15.06, 23.18], [4.61, 7.58, 22.92], [4.62, 9.45, 23.01], [4.6, 1.86, 23.12], [0.06, 12.52, 24.0], [6.13, 2.53, 23.97], [0.04, 14.41, 24.04], [6.14, 4.41, 23.96], [4.56, 5.08, 24.7], [4.63, 10.04, 24.81], [4.61, 6.93, 24.61], [4.63, 11.9, 24.79], [3.1, 7.5, 25.55], [3.1, 9.34, 25.61], [2.8, 10.97, 37.63], [0.29, 11.16, 36.98], [1.4, 8.88, 36.51], [4.58, 9.67, 35.66], [2.47, 11.12, 35.14], [2.58, 8.16, 34.33], [0.44, 9.6, 33.95], [3.6, 10.41, 32.94], [1.5, 11.87, 32.63], [1.59, 8.95, 31.73], [5.72, 10.44, 31.21], [2.54, 11.26, 30.37], [3.58, 8.96, 30.05], [0.33, 9.82, 27.64], [1.69, 7.47, 28.77], [1.59, 12.34, 27.3], [2.77, 9.95, 27.5], [4.7, 12.56, 26.65], [5.88, 7.2, 37.63], [3.36, 7.39, 36.98], [4.47, 5.11, 36.51], [1.5, 5.9, 35.66], [5.54, 7.35, 35.14], [5.65, 4.39, 34.33], [3.51, 5.83, 33.95], [0.52, 6.64, 32.94], [4.57, 8.1, 32.63], [4.67, 5.18, 31.68], [2.56, 6.62, 31.38], [5.81, 7.65, 30.32], [0.58, 5.18, 30.01], [3.84, 5.96, 29.28], [4.68, 3.49, 28.54], [4.55, 8.11, 27.83], [6.04, 5.93, 27.44], [3.47, 5.36, 26.88], [2.8, 3.43, 37.63], [0.29, 3.62, 36.98], [1.4, 1.34, 36.51], [4.58, 2.13, 35.66], [2.47, 3.58, 35.14], [2.58, 0.62, 34.33], [0.44, 2.06, 33.95], [3.6, 2.87, 32.94], [1.5, 4.33, 32.63], [1.58, 1.4, 31.72], [5.64, 2.85, 31.31], [2.63, 3.64, 30.31], [3.53, 1.35, 29.91], [0.59, 2.07, 29.18], [1.59, -0.09, 28.45], [1.5, 4.08, 27.75], [3.06, 2.16, 26.48], [-0.01, 2.3, 26.37], [5.88, 14.74, 37.63], [3.36, 14.93, 36.98], [4.47, 12.65, 36.51], [1.5, 13.45, 35.66], [5.54, 14.89, 35.14], [5.65, 11.93, 34.33], [3.51, 13.37, 33.95], [0.52, 14.19, 32.94], [4.57, 0.55, 32.63], [4.64, 12.71, 31.67], [2.57, 14.17, 31.3], [5.71, 14.93, 30.33], [0.48, 12.69, 29.71], [3.58, 13.51, 29.06], [4.61, 11.21, 28.81], [4.76, 0.47, 27.87], [0.19, 14.72, 26.03], [3.0, 14.64, 26.03]], "largest_force_eV_per_A": 0.032}, "notes_on_the_results": {"warnings": ["Alone, the slab of SiC has states deep in its gap, as a face that isn't fully reconstructed does. Its bare levels, the dipole and the work may therefore be far from a real surface's, and so may the line-up where the crystals hardly bond.", "The joined cell has rearranged, moving an atom of Ge in TiGe₂ by 2.3 Å, and another search could end elsewhere."]}, "run_times": ["structure search with the learned potential PET-MAD and D3 (240 atoms): 1,289 s on 16 vCPUs (AMD EPYC).", "r²SCAN+rVV10 potentials and edges of a bulk crystal in our DFT code (12 atoms): 10 s on 16 vCPUs (AMD EPYC).", "HSE06 band edges of a bulk crystal in our DFT code (12 atoms): 13 s on 16 vCPUs (Intel Xeon).", "r²SCAN+rVV10 relaxation of a slab in our DFT code, 7 runs (72 to 240 atoms): 113 to 1,748 s each on 16 vCPUs (AMD EPYC, Intel Xeon).", "r²SCAN+rVV10 single point of a slab in our DFT code, 7 runs (72 to 240 atoms): 82 to 553 s each on 16 vCPUs (AMD EPYC, Intel Xeon)."]}